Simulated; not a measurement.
{"film": "amorphous InGaZnO₄ (cooled at 270 K/ps)", "defect": "one F in place of an O", "series": "F atoms in place of O in amorphous InGaZnO₄ (cooled at 270 K/ps), from site to site", "method": "Plane-wave PAW DFT in our DFT code, at the one k-point (¼, ¼, ¼) and at the film's own fixed lattice. r²SCAN found the structures, with the middle of a smooth cutoff at 330 eV in the searches and then at 540 eV. HSE06, DD-PBE0 and HISS are single points at those structures, at 510 eV. DD-PBE0 has 1/ε∞ = 0.279 of exact exchange, by the film's calculated ε∞, and HISS is a double range-separated hybrid. An even number of electrons was relaxed without spin, and then tested for a lower magnetic state in r²SCAN, but not in the hybrids. \"HSE06, relaxed\" is no single point, but has each structure converged again in HSE06. At each charge DFT relaxed starting structures about the site. Where a first round of those gave a form of the wanted sort, with an even number of electrons, a learned potential proposed more. The lowest form of that sort was taken, which needn't be the lowest in the cell. Where hops were searched, it then settled, step by step, into any lower minimum that it reaches with its charge kept, either over less than 0.2 eV or, if that minimum is no hop away, by a way no higher than its lowest hop. The film wasn't annealed about it. At +1 it's the ion F⁻ at the chosen O's site, or within 2.5 Å of it. At −1, r²SCAN searched for a form that traps two further electrons on metals, of which one lies within 4.2 Å of that site or of the ion. Where there is none, or the level (+1/−1) lies over the conduction edge, it's a shallow donor as far as this search shows, and any such trap is at most metastable. Its starts had the ion at or beside its site, so that form and level are for an ion that has had no time to diffuse away. Parting into a neutral vacancy and a distant ion is often lower, and is estimated apart, where both were calculated. That adds the vacancy's formation energy to that of the added ion that is its cell's lowest in r²SCAN, with no interaction or barrier. Charge 0 wasn't searched, since all three traps of one electron that we tested gave it to the band in a larger cell. A hop moves the defect by over 1.5 Å, or changes which anions are bonded to each other. It keeps its charge all the way, and in r²SCAN has a barrier back of at least 0.15 eV. Ways on which the charge leaves for a band weren't aimed at, and don't count. A move of under 2.5 Å counts only if the ion both loses a metal and gains one. Changing places with an O was hardly searched. A hop may only cross the void that it's in, and leaving that can take several times as much, so the lowest doesn't show how mobile it is. Its hops were aimed at places between the film's atoms. Most leave its own site vacant, though an O may move in. Those by way of a second vacancy, which may be far lower, weren't searched. A hop's barrier is r²SCAN's highest saddle over the start, with no zero-point energy or correction for images. Where it has several, those within 0.1 eV of that one were tested too, and some lower ones, as where its prefactor is large. Its rate adds the waiting time over any of them that lengthens the wait by a quarter or more in some method. An untested one may still be the slowest. A rate is along that one way, and counts no time in any minimum but the start. A hop's end may fall further. A single hop may be undone, so these aren't the activation energies of diffusion. Climbing-image nudged elastic bands (NEBs) ran towards the likeliest neighbouring minima. A saddle was sought at each hump, and any that converged was relaxed down both sides, until saddles, or NEBs with no hump, joined the two ends, or a few rounds had run. The lowest hops found are given, with each sort of end in turn. Rates are from harmonic transition-state theory with quantum modes and no thermal expansion, times Skodje and Truhlar's tunnelling factor for a parabolic barrier. A prefactor is one saddle's rate divided by exp(−barrier/kT), so it includes the zero-point energy, which the barrier leaves out. Every method's rate has r²SCAN's prefactor, in which any other mode within 15 cm⁻¹ of zero counts as 15. The modes are the whole cell's, at the lower cutoff. Structures and charges are r²SCAN's. A way that was still unjoined after a few rounds of NEBs was dropped, unless those put it under every joined hop, in which case more were run. In, Ga and Zn count as bonded to O, F or N within 2.65, 2.35 and 2.5 Å, and to Cl within 0.35 more. Two anions are bonded within 2.1 Å, or 2.3 with Cl. A metal's count of O leaves out an added O₂. Its bond to O is broken or made if it passes that length by 0.15 Å on both sides.", "film's_making": "The film is modelled by 8 cubic, periodic and stoichiometric cells of 168 atoms, with no surface and no hydrogen of their own. A learned potential cooled each from a melt, at 270 K/ps from 1,900 to 700 K, at no pressure. r²SCAN relaxed the cells to zero pressure, though a cube keeps a shear stress of about 1 GPa, and aged them: it put a vacancy (neutral, and +2) or a proton at each O, or a hydride beside each metal atom, relaxed, undid that and relaxed again, and kept any form that was over 0.04 eV lower with no O–O or metal–metal bond. A wider search can still find lower ones. A sputtered or ALD film isn't made so, and its structure may differ.", "known_errors": "At 14 sites of seven such defects in two compositions, r²SCAN's search was repeated with about twice the starts and paths. Two, of F and Cl in an O's place, found lower starts and hadn't ended. Of the others' 14 lowest barriers, eight stayed within 0.05 eV, and six fell, by 3 to 23%, so a lower hop is often missed. Converged again in cells four times as large, in r²SCAN at the lower cutoff, 13 barriers moved by 0.06 eV (root mean square; 4% of their mean), and one of them by about 20%. Another, which moves 26 atoms, didn't converge there. At the same structures, 94 r²SCAN barriers, none of them O₂'s, differed in VASP by 0.05 eV (root mean square; 4% of their mean), and the oxide ion's by 9%. Against the RPA at the same structures, 131 barriers of F, Cl, N₂ and the oxide ion differed by 8% in r²SCAN, 4% in HSE06, 5% in DD-PBE0 and 14% in HISS (root mean squares, over their mean of 1.3 eV). These defects' prefactors weren't tested, and nor was the harmonic approximation.", "lab_check": "We know of no measured barrier or rate that is surely this defect's, so these values are unchecked.", "cell": {"atoms": "In24 Ga24 Zn24 O96", "side_Å": 13.01, "film's_density_g/cm³": 5.75}, "site": "cell 3, site 167 (In2Zn2), an O that was chosen at random, apart from its cell's others", "charges": [{"charge": "+1", "start": {"it_is": "a fluoride ion", "its_anions": [{"atom": "F", "its_metals_(and_how_many_O_each_has)": "Zn at 2.04 Å (3 O), In at 2.33 Å (4 O), In at 2.35 Å (4 O)", "Bader_charge_e": -0.8}]}, "search": "54 relaxations at neighbouring places, 38 NEBs and 33 saddles, some of which may be the same", "hops": [{"hop": "F moves to another place", "its_move_Å": 4.26, "its_metals": {"kept": "Zn", "lost": "In2", "gained": "In"}, "from_its_site_at_the_start_and_the_end_Å": [1.3, 4.1], "an_O_ends_within_1_Å_of_where_it_was": false, "saddles_on_the_way": 1, "film's_change": {"furthest_move": "F by 4.26 Å", "move_over_0.5_Å": "1 F"}, "saddle": {"its_unstable_mode_moves_most": "F", "its_anions": [{"atom": "F", "its_metals_(and_how_many_O_each_has)": "Zn at 2.10 Å (3 O), Ga at 2.17 Å (4 O)", "Bader_charge_e": -0.82}], "atoms_within_3.5_Å_of_the_moving_F_xyz": "F 0.00 0.00 0.00; Zn 0.13 2.06 -0.40; Ga -0.39 -2.10 -0.40; O 1.30 1.02 -1.76; O -1.52 -1.74 1.06; O -1.09 2.03 1.08; O -1.48 -1.22 -1.70; O 1.48 -2.08 -0.44; In 2.58 -0.21 -0.57; O 0.92 -1.06 2.45; In 0.03 -0.24 -2.82; In -2.83 -0.37 0.05; Ga -0.85 -1.41 2.79", "imaginary_wavenumber_cm⁻¹": 110}, "end": {"it_is": "a fluoride ion", "its_anions": [{"atom": "F", "its_metals_(and_how_many_O_each_has)": "Zn at 2.02 Å (3 O), In at 2.13 Å (5 O)", "Bader_charge_e": -0.78}]}, "end_over_the_start_eV": {"r²SCAN": 0.57, "HSE06": 0.52, "DD-PBE0": 0.53, "HISS": 0.56, "HSE06, relaxed": 0.52}, "barrier_eV": {"r²SCAN": 1.99, "HSE06": 2.03, "DD-PBE0": 2.06, "HISS": 2.17, "HSE06, relaxed": 2.04}, "barrier's_range_across_methods": {"eV": 0.19, "percent_of_their_mean": 9}, "zero-point_change_eV": -0.02, "rates": {"100 °C": {"prefactor_THz": 9.6, "log10_of_the_rate_per_second": {"r²SCAN": -13.9, "HSE06": -14.5, "DD-PBE0": -14.8, "HISS": -16.4, "HSE06, relaxed": -14.6}, "range_in_decades": 2.5}, "250 °C": {"prefactor_THz": 9.3, "log10_of_the_rate_per_second": {"r²SCAN": -6.2, "HSE06": -6.6, "DD-PBE0": -6.9, "HISS": -8.0, "HSE06, relaxed": -6.7}, "range_in_decades": 1.8}, "400 °C": {"prefactor_THz": 9.2, "log10_of_the_rate_per_second": {"r²SCAN": -1.9, "HSE06": -2.3, "DD-PBE0": -2.5, "HISS": -3.3, "HSE06, relaxed": -2.3}, "range_in_decades": 1.4}}}], "barriers_of_the_other_hops_that_were_found,_in_r²SCAN_at_the_lower_cutoff_eV": [2.27, 2.27, 2.46, 2.5, 2.75, 3.67], "notes": ["While its hops were searched, it settled 0.63 eV under the first search's lowest form, in r²SCAN, and they start from there."]}], "note_on_the_runs": "A run of rough relaxations has up to four, with the time of all and the steps of the longest.", "run_times": ["rough r²SCAN relaxations of a search, in our DFT code, 15 runs (168 atoms): 291 to 1,716 s each on 4 vCPUs (AMD EPYC, Intel Xeon).", "rough r²SCAN bands, with their saddles and descents, in our DFT code, 38 runs (168 atoms): 169 to 8,228 s each on 4 vCPUs (AMD EPYC, Intel Xeon).", "r²SCAN saddle search and single point, in our DFT code (168 atoms): 586 s on 8 vCPUs (Intel Xeon).", "single points in HSE06, DD-PBE0, HISS, with the search for lower states, in our DFT code, 2 runs (168 atoms): 42 to 49 s each on one H100.", "HSE06 saddle search and single point, in our DFT code (168 atoms): 32 s on one H100.", "r²SCAN relaxation and single point, in our DFT code (168 atoms): 682 s on 8 vCPUs (Intel Xeon).", "HSE06 relaxation and single point, in our DFT code (168 atoms): 27 s on one H100.", "the whole cell's rough r²SCAN force constants, by finite differences, in our DFT code, 2 runs (168 atoms): 208 to 217 s each on one H100."]}